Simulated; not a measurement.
{"formula": "Ra3CeInS6", "space_group": "R-3c", "property": "magnetic ground state among collinear orders", "method": {"name": "r²SCAN+rVV10", "program": "dft", "known_error": "On compounds of Ce, Yb and the actinides in our tests, it told rightly whether a magnet has a net moment or is an antiferromagnet in 29 of 41, and gave moments to 30 of 43 that have no magnetic order."}, "notes": ["The moments are spins alone, and a site's is that within a sphere whose radius is about 0.4 of its atom's shortest bond.", "The values with spin–orbit coupling rest on a further run, with no atom moved and the spins started along c. All the others leave it out. A small change in Ce's spin doesn't show that the coupling matters little.", "Nearly all the compounds of Ra from which the hull is built are copies of like elements' compounds, so a missing competing phase is likelier than usual.", "r²SCAN leaves the 4f electron of trivalent Ce at the Fermi level, which can make an insulator a metal. A partly filled 4f shell has several states in r²SCAN, and a calculation can end in one that is up to 0.1 eV per atom above the lowest.", "The moment on Ce is the spin alone, without the orbital moment, which opposes the spin and is usually larger."], "caution": "Some of these results are doubtful; see the notes after them.", "values": {"magnetic_order": "antiferromagnetic", "kind_of_order_is_decided_in_this_method": false, "net_moment_μB_per_formula_unit": 0.0, "site_moments_μB": {"Ce": [0.99, -0.99]}, "with_spin_orbit": {"sizes_of_spin_moments_μB": {"Ce": 0.98}}, "without_it_on_the_same_k_points": {"sizes_of_spin_moments_μB": {"Ce": 0.99}}, "list_of_orders": [{"order": "the ground state's order (spins opposed in half of the Ce–Ce pairs at 7.09 Å and half at 7.54 Å)", "energy_meV_per_magnetic_atom": -107}, {"order": "parallel spins", "energy_meV_per_magnetic_atom": 0}, {"order": "spins opposed in all of the Ce–Ce pairs at 7.09 Å and 1/3 at 7.54 Å", "energy_meV_per_magnetic_atom": 0.1}, {"order": "spins opposed in none of the Ce–Ce pairs at 7.09 Å and 2/3 at 7.54 Å", "energy_meV_per_magnetic_atom": 0.2}]}, "structure": {"cell": {"a": 12.414, "c": 14.164}, "sites": [["Ra", "18e", 0.3786, 0, 0.25], ["Ce", "6a", 0, 0, 0.25], ["In", "6b", 0, 0, 0], ["S", "36f", 0.0267, 0.1821, 0.3863]], "relaxed_in": "r²SCAN+rVV10", "starting_structure": "a guess, made by putting other elements into another crystal's structure, with its cell estimated from like compounds, by learned potentials and a fit to DFT's volumes"}, "ground_state": {"method": "r²SCAN+rVV10", "program": "dft", "energy_above_hull_meV_per_atom": 0}, "notes_on_the_results": {"notes": ["By their coarse meshes of k-points, the list's energies can be several meV off.", "The magnetic order is undecided, since the states that were compared may fill their orbitals differently. The values are for the one that ends lowest. Spins are opposed in half of the Ce–Ce pairs at 7.08 Å and in half at 7.55 Å. The spins form (101) layers 4.3 Å apart, two up and two down. With its spins parallel, the net moment is 1.00 μB per formula unit, which counts the spin outside the spheres too.", "This is the lowest state found from six collinear starts. The list's distances and energies, per Ce, are from rougher runs with fewer k-points, on the structure relaxed from parallel spins. With the two compared states relaxed and with the full k-points, this state lies 108 meV per Ce below parallel spins. The list leaves out further states, from +0.4 up.", "In our runs on such 4f spins, the parallel order and the best opposed one mostly lie within a few meV, so a difference this large probably comes from another filling of the 4f orbitals. So the order is in doubt.", "Beside the open 4f shell of trivalent Ce, the gap in r²SCAN+rVV10 usually opens at the 4f levels, and one of this size was typically a third of HSE06's in our tests."]}}